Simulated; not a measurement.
{"reaction": "TiBr4 + AlH3 → TiHBr3 + AlH2Br", "what": "Exchange of ligands in the gas: Br on Ti changes places with H on the Al of AlH3.", "about": "One reaction of two uncharged molecules in the gas. The first is a precursor for atomic layer or chemical vapour deposition, a fragment of one or the product of its earlier exchanges, and the other a co-reactant, etchant, by-product or radical that it may meet. Such reactions run where doses overlap, and are only analogues of those on a surface. The reaction was listed by rule, so the same pair may react faster in another way, and its molecules may never have been made. Each is taken as a monomer, though some, such as BH3 and many of Al's, dimerise. Formulas show which atoms are joined, and no multiple bonds.", "method": {"program": "PySCF 2.15.1, in Gaussian basis sets with density fitting. Elements beyond Kr have scalar-relativistic core potentials, and lighter ones no relativity.", "search": "The learned potential OrbMol-v2 searched each molecule's shapes, conformers and spins. It sought the path from random guesses with the bonds half made, and by drawing the free molecules together, and followed each saddle down on both sides. Isomers of one complex are taken to interconvert freely.", "structures": "The lowest few forms of each molecule and the lowest path's saddles were relaxed in ωB97X-D3(BJ), in def2-TZVP with def2-SVP on C and H. So were that path's intermediates, and the reactants' complex and the deepest one where the potential binds them by over 34 kJ/mol, in one whole spin. That functional also gave the harmonic vibrations (by finite differences), the dipoles, the Mayer bond orders and the Hirshfeld charges, whose free atoms are spherical, spin-restricted Hartree–Fock ones.", "energies": "Single points on those structures in def2-TZVPD, with no counterpoise correction. ωB97M-V is the main method, and each molecule has the spin that is lowest in it. Open shells are unrestricted, and so is a singlet saddle, pair's complex or molecule with a partly filled d shell, where ωB97X-D3(BJ) finds that lower. Those states were tested for stability only in that functional, from which the others start. The d⁰ molecules of Cr, Ru and Os were tested too, unless a doubt says otherwise, but are taken as open shells only where all four functionals prefer that by 8 kJ/mol or more, since exact exchange favours it. Other singlet molecules are restricted and untested. r²SCAN has no exact exchange, and usually puts barriers too low. Spin–orbit coupling is left out, but for the levels of free O, OH and halogen atoms, which are from separate first-order PBE0 runs in our DFT code.", "CCSD(T)": "On restricted Hartree–Fock orbitals with a frozen core, in def2-TZVPP, plus MP2's change on going to def2-QZVPP. It isn't extrapolated to a complete basis. Transition metals' outer s and p shells, and the d shells of Ga to Br and In to I, are correlated in these valence bases with no counterpoise correction, which overbinds their saddles and complexes (by up to 26 kJ/mol, or 39%, in a few tests in MP2).", "thermal_terms": "Ideal gases at 1 bar, of rigid rotors with unscaled harmonic vibrations, each in one conformer. The entropy of modes under about 100 cm⁻¹ is damped by Grimme's formula. All the methods share these terms.", "rates": "Transition-state theory from the free reactants over each saddle, with Eckart's tunnelling. That is in series with their meeting, as hard spheres 5 Å across, and with the products' parting, by detailed balance with such a meeting (or for a single product, with its falling apart at kT/h). They're forward rates, in the limit of high pressure, with any complex in a steady state. An error of 10 kJ/mol changes one eightfold at 300 °C. The shared entropies' error can be tenfold too, and isn't in the spread."}, "known_errors": ["Against measurements on small molecules, ωB97M-V missed three of our five marks. Its reaction enthalpies are off by 7 kJ/mol on average (8%) in 27 cases with no transition metal, which passed, and by 20 (24%) in 14 with one, which missed. Its 16 rates of abstraction are off threefold on average, which passed. Its 12 other rates are off twentyfold, and their changes between like cases by 106%, which missed. The worst are its only two of transition metals: Ti(NMe2)4 with NH3 is ten million times too slow, for no known reason, and Fe(CO)4 with H2, which changes spin, 20,000 times too fast. Its 20 activation energies are off by 7 kJ/mol (42%), which missed. In that order CCSD(T), which lacks that Ti case, is off by 6%, 16%, elevenfold, eightfold and 21%. Four more cases have no calculated rate. Nearly all the rates are of silanes and germanes, and none is of Mo, W, Ru, Rh or Ir, nor of an exchange between centres, a silylation, an addition to an oxo or a transfer of O.", "In 47 random cases with a rate, most of them small, a separate search from other random starts gave one over ten times higher in 1 (2%), by 300,000 times, and over ten times lower in 2.", "DFT refines only the potential's lowest saddle for a stage, unless that fails. "], "molecules": {"TiBr4": {"spin": "singlet", "reacting_bonds": ["Ti–Br 2.30 Å, order 1.24"], "dipole_D": 0.0, "symmetry_number": 12}, "AlH3": {"spin": "singlet", "reacting_bonds": ["Al–H 1.59 Å, order 0.95"], "charges_e": ["Al +0.49"], "dipole_D": 0.0, "symmetry_number": 6}, "TiHBr3": {"spin": "singlet", "reacting_bonds": ["Ti–H 1.65 Å, order 0.97"], "dipole_D": 0.13, "symmetry_number": 3}, "AlH2Br": {"spin": "singlet", "reacting_bonds": ["Al–Br 2.25 Å, order 1.18"], "charges_e": ["Al +0.49"], "dipole_D": 1.27, "symmetry_number": 2}}, "reaction_enthalpy_at_298_K_kJ_mol": {"ωB97M-V": 0.0, "PW6B95-D3(BJ)": 16.1, "PBE0-D3(BJ)": 15.8, "r²SCAN-D4": 23.4, "CCSD(T)": 16.7, "range": "23.4 kJ/mol, 162% of their mean size", "signs": "too near zero to tell"}, "of_which_zero_point_kJ_mol": 2.7, "reaction_entropy_at_298_K_J_mol_K": 34.9, "ωB97M-V_reaction_free_energy_at_1_bar_kJ_mol": {"100 °C": -13.4, "200 °C": -17.5, "300 °C": -21.7, "400 °C": -26.0}, "paths": [{"whole_spin": "singlet", "tries": 64, "path": "The lowest found. A lower one may exist.", "stages": [{"no_barrier": "On the potential the free reactants can fall together into an intermediate with both the old and the new bonds with no barrier. ωB97X-D3(BJ) single points at 23 places on that approach, from +1 to -108 kJ/mol over those molecules in their lowest spins, show none over 4 kJ/mol, though one between two of them wouldn't show, and that functional and basis tend to bind more than ωB97M-V does."}, {"no_barrier": "On the potential the free products can fall together into an intermediate with both the old and the new bonds with no barrier. ωB97X-D3(BJ) single points at 23 places on that approach, from +0 to -121 kJ/mol over those molecules in their lowest spins, show none over 4 kJ/mol, though one between two of them wouldn't show, and that functional and basis tend to bind more than ωB97M-V does."}], "lowest_complexes_found": [{"what": "the products' complex", "enthalpy_over_the_free_reactants_at_298_K_kJ_mol": {"ωB97M-V": -97.4, "PW6B95-D3(BJ)": -87.8, "PBE0-D3(BJ)": -92.6, "r²SCAN-D4": -75.4, "range": "22.0 kJ/mol, 25% of their mean size", "signs": "agree"}, "entropy_at_298_K_J_mol_K": -126.8, "parting": ["Ti–Br 4.09 Å, order 0.03", "Al–H 3.32 Å, order 0.00"], "forming": ["Ti–H 1.63 Å, order 0.92", "Al–Br 2.25 Å, order 1.18"], "other_bonds_between_the_two": ["Ti–Al 2.92 Å, order 0.26", "Ti–H 1.79 Å, order 0.52", "Br–Al 2.38 Å, order 0.70"], "charge_on_the_first_reactants_atoms_e": -0.07}, {"what": "an intermediate with both the old and the new bonds", "enthalpy_over_the_free_reactants_at_298_K_kJ_mol": {"ωB97M-V": -73.2, "PW6B95-D3(BJ)": -82.0, "PBE0-D3(BJ)": -83.6, "r²SCAN-D4": -77.0, "range": "10.4 kJ/mol, 13% of their mean size", "signs": "agree"}, "entropy_at_298_K_J_mol_K": -131.5, "parting": ["Ti–Br 2.51 Å, order 0.74", "Al–H 1.67 Å, order 0.46"], "forming": ["Ti–H 1.84 Å, order 0.47", "Al–Br 2.42 Å, order 0.61"], "other_bonds_between_the_two": ["Ti–Al 3.05 Å, order 0.23"], "charge_on_the_first_reactants_atoms_e": 0.07}]}], "rates": {"no_saddle": "The methods enter only by the reaction's free energy, so their agreement says nothing of the rate's error.", "°C": [100, 200, 300, 400], "log10_rate_constant_cm3_per_molecule_and_s": {"ωB97M-V": [-9.4, -9.3, -9.3, -9.3], "PW6B95-D3(BJ)": [-10.1, -9.7, -9.5, -9.4], "PBE0-D3(BJ)": [-10.0, -9.6, -9.5, -9.4], "r²SCAN-D4": [-11.0, -10.3, -9.8, -9.6], "CCSD(T)": [-10.1, -9.7, -9.5, -9.4], "range": [1.6, 1.0, 0.5, 0.3]}, "ωB97M-V_log10_chance_per_collision": [0.0, 0.0, 0.0, 0.0], "ωB97M-V_limited_at_300_°C_by": "the reactants' meeting, so this is only a ceiling, and the need to line up can make the real rate far lower"}, "run_times": ["search over shapes, conformers and spins, with the learned potential OrbMol-v2, 4 runs (4 to 5 atoms): 13 to 21 s each on 4 vCPUs (AMD EPYC, Intel Xeon).", "ωB97X-D3(BJ) relaxations and vibrations, and single points in four functionals, in PySCF, 2 runs (5 atoms): 195 to 581 s each on 8 vCPUs (AMD EPYC).", "ωB97X-D3(BJ) relaxations and vibrations, and single points in four functionals, in PySCF, 2 runs (4 atoms): 15 to 61 s each on 4 vCPUs (AMD EPYC).", "search for a reaction's path, with the learned potential OrbMol-v2 (9 atoms): 137 s on 16 vCPUs (AMD EPYC).", "ωB97X-D3(BJ) single points along a path, in PySCF, 2 runs (9 atoms): 478 to 656 s each on 8 vCPUs (AMD EPYC).", "ωB97X-D3(BJ) relaxation of a complex, its vibrations, and single points in four functionals, in PySCF, 2 runs (9 atoms): 1,580 to 1,850 s each on 8 vCPUs (AMD EPYC).", "CCSD(T) in a triple-zeta basis, and MP2 in that and a quadruple-zeta one, in PySCF, 2 runs (5 atoms): 428 to 996 s each on 16 vCPUs (AMD EPYC).", "CCSD(T) in a triple-zeta basis, and MP2 in that and a quadruple-zeta one, in PySCF, 2 runs (4 atoms): 7 to 25 s each on 4 vCPUs (AMD EPYC)."]}